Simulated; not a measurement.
{"title": "H dissolved in Mo₃Al, between its sites and at its vacancies", "series": ["H in intermetallic compounds, at vacancies", "H in intermetallic compounds, between the sites", "Light impurities in Mo₃Al, at Al vacancies", "Light impurities in Mo₃Al, at Mo vacancies", "Light impurities in Mo₃Al, between the sites"], "method": "Plane-wave PAW DFT in VASP 6.6.1, in a neutral periodic cell of the ideal crystal, of fixed size, with no spin–orbit coupling. The supercells have no spin, though PBEsol tested the guest's main structures for a moment. The learned potentials PET-MAD-S 1.6 and PET-OMat-S 1.0 proposed structures and shaped the optimiser's steps, and give none of the values. r²SCAN relaxed them with quicker settings: a coarse 2×2×2 k-mesh, a smearing of 0.2 eV, a cutoff of 400 eV, and softer PAW datasets, some with fewer semicore shells. Those also gave the guest's force constants, by central differences with the host held still. Its final energies are single points at 500 eV, with the recommended or harder datasets, on a 4×4×4 mesh in the coarse mesh's density (Harris's energy), extrapolated from a smearing of 0.1 eV to none. For those each structure was given any symmetry that it had within 0.1 Å, and stretched to those datasets' lattice, which was relaxed at 800 eV. r²SCAN+rVV10, PBEsol and RPBE gave single points at those structures on the coarse mesh, stretched to each one's own lattice (for r²SCAN+rVV10 only to first order, by the pressure), and take r²SCAN's correction for the mesh and its force constants. Each relaxed its own gases and elements.", "search": "Each potential relaxed the guest from starts all over the crystal and within 2.8 Å of each vacancy, and shook the lowest forms. Forms with a neighbour of another element in the vacancy, and the guest at that neighbour's site, were also sought. r²SCAN screened the unlike low ones by single points, and relaxed the likeliest. A lower form can be missed, and the guest meets no other defect or guest. Twenty random cases were searched again, harder and from another seed but with the same potentials. They gave no lower interstitial, and one trap that was 0.04 eV lower. ", "definitions": "A solution energy is that of putting one guest atom in the crystal, in the lowest form found, and is positive where that costs energy. It's static unless it has the zero-point energies, of the guest and the gas alone. At a vacancy the guest may take the empty site or lie beside it, and the removed atom joins its own pure element (face-centred cubic Al; body-centred cubic Mo), so those energies are lower in a crystal that is poor in that element, and the sites are not for one equilibrium. A binding energy is that gained when an interstitial guest meets a vacancy that is already there. A solubility is the guests per host atom in equilibrium with 1 bar of each named gas, for an ideal gas and guests that don't meet. Above about −2 it only says how far the guest's activity must fall for the solution to be dilute, and any compound that the guest forms with the host would cap it. Values at a temperature count the guest's own harmonic vibrations and its equivalent places, but not the host's vibrations, expansion, melting or changes of phase, which can be worth a decade or two. A relaxation volume is the defect's swelling of the crystal at a fixed shape: the rise in the cell's pressure times its volume, over the bulk modulus for an even scaling of the perfect crystal. A free crystal's can differ much where the crystal is anisotropic or its atoms shift under pressure, and a small one even in sign. The strain energy is roughly what the even swelling would release, and hasn't been taken off.", "known_errors": "We found no sound measurement for this sort of guest and host, so these values are unchecked. In tests, a still finer mesh moved solution and binding energies by up to 0.07 eV (6%) in eight cases, harder datasets at 600 eV by up to 0.04 eV (1%) in six, and a self-consistent density moved five solution energies by up to 0.03 eV (1%). Seventeen metals' vacancies were within 3% of a second program's. The fine mesh's own correction can be 0.6 eV (20 to 60%), so the other methods, which borrow it, aren't wholly independent. The cell's size wasn't tested. Relaxation volumes come from the coarse mesh, and were up to 12% off for five interstitials, and probably about 20% for copper's vacancy, though one doubtful test gave 50%.", "host": {"name": "Mo₃Al", "structure": "Cr₃Si type (A15)", "space_group": "Pm-3n (223)", "r²SCAN lattice constants, Å": [4.952, 4.952, 4.952], "r²SCAN bulk modulus, under a uniform stretch with no relaxation, GPa": 235, "supercell": "128 sites, about 14 Å or more from their images", "formation energy, eV per atom": {"r²SCAN": -0.26, "r²SCAN+rVV10": -0.25, "PBEsol": -0.24, "RPBE": -0.24}, "r²SCAN mean Bader charges, e": {"Mo": -0.4, "Al": 1.19}}, "forms": {"as an interstitial": {"solution energy, eV": {"from H₂ gas": {"static": {"r²SCAN": 0.48, "r²SCAN+rVV10": 0.45, "PBEsol": 0.3, "RPBE": 0.59}, "with zero-point energies": {"r²SCAN": 0.56, "r²SCAN+rVV10": 0.53, "PBEsol": 0.39, "RPBE": 0.68}}}, "agreement": "r²SCAN, r²SCAN+rVV10, PBEsol and RPBE put the static solution energy from H₂ gas from 0.30 to 0.59 eV, a spread of 60% of r²SCAN's value.", "log₁₀ of the solubility in this form": {"under H₂": {"100 °C": {"r²SCAN": -10.0, "r²SCAN+rVV10": -9.6, "PBEsol": -7.7, "RPBE": -11.6}, "400 °C": {"r²SCAN": -6.9, "r²SCAN+rVV10": -6.7, "PBEsol": -5.7, "RPBE": -7.8}, "800 °C": {"r²SCAN": -5.5, "r²SCAN+rVV10": -5.3, "PBEsol": -4.7, "RPBE": -6.0}}}, "r²SCAN's lowest form": {"form": "The guest lies 1.77 Å from the nearest site, which is one of Mo.", "guest's nearest atoms' distances, Å": {"Mo": [1.82, 1.82, 1.82], "Al": [1.97]}, "guest's Bader charge, e": -0.64, "guest's Bader volume, Å³": 4.1, "quanta of the guest's vibrations, meV": [64, 189, 189], "relaxation volume, Å³": 2.7, "strain energy of the fixed cell, eV": 0.0, "atoms around the guest (x y z from it, Å)": "Mo -1.41 -0.13 -1.14; Mo -0.13 1.14 1.41; Mo 1.14 -1.41 0.13; Al 1.13 1.13 -1.13; Al -1.38 -1.38 1.38; Mo 2.36 1.11 1.38; Mo -1.38 2.36 -1.11; Mo 1.11 -1.38 -2.36; Mo 1.11 -1.38 2.62; Mo -2.62 1.11 1.38; Mo -1.38 -2.62 -1.11"}, "other low forms": [{"static energy over that form, eV": {"r²SCAN": 0.05, "r²SCAN+rVV10": 0.06, "PBEsol": 0.07, "RPBE": 0.04}, "in r²SCAN": {"form": "The guest lies 1.75 Å from the nearest site, which is one of Mo.", "guest's nearest atoms' distances, Å": {"Mo": [1.82, 1.82, 1.82, 1.82]}, "guest's Bader charge, e": -0.54, "guest's Bader volume, Å³": 3.5, "quanta of the guest's vibrations, meV": [146, 146, 225], "relaxation volume, Å³": 3.5, "strain energy of the fixed cell, eV": 0.0, "atoms around the guest (x y z from it, Å)": "Mo 0.00 1.28 -1.29; Mo 0.00 -1.28 -1.29; Mo 1.28 0.00 1.29; Mo -1.28 0.00 1.29; Al 2.48 0.00 -1.24; Al 0.00 2.48 1.24; Al -2.48 0.00 -1.24; Al 0.00 -2.48 1.24"}}, {"static energy over that form, eV": {"r²SCAN": 0.17, "r²SCAN+rVV10": 0.17, "PBEsol": 0.2, "RPBE": 0.17}, "in r²SCAN": {"form": "The guest lies 1.7 Å from the nearest site, which is one of Mo.", "guest's nearest atoms' distances, Å": {"Mo": [1.77, 1.82, 1.82], "Al": [1.8]}, "guest's Bader charge, e": -0.68, "guest's Bader volume, Å³": 4.2, "quanta of the guest's vibrations, meV": [143, 146, 216], "relaxation volume, Å³": 3.2, "strain energy of the fixed cell, eV": 0.0, "atoms around the guest (x y z from it, Å)": "Mo 1.75 0.00 -0.29; Al -0.84 0.00 -1.59; Mo -0.83 -1.28 1.00; Mo -0.83 1.28 1.00; Mo 1.68 0.00 2.21; Mo 0.44 2.49 -1.52; Mo 0.44 -2.49 -1.52; Al 1.67 -2.48 0.96; Al 1.67 2.48 0.96; Mo 1.69 0.00 -2.76; Mo -3.29 0.00 -0.28"}}]}, "at the Al vacancy": {"lone vacancy's formation energy, eV": {"r²SCAN": 3.8, "r²SCAN+rVV10": 3.88, "PBEsol": 3.75, "RPBE": 3.52}, "solution energy, with the making of the vacancy, eV": {"from H₂ gas": {"static": {"r²SCAN": 3.35, "r²SCAN+rVV10": 3.38, "PBEsol": 3.1, "RPBE": 3.22}, "with zero-point energies": {"r²SCAN": 3.39, "r²SCAN+rVV10": 3.41, "PBEsol": 3.14, "RPBE": 3.26}}}, "binding energy, eV": {"static": {"r²SCAN": 0.93, "r²SCAN+rVV10": 0.95, "PBEsol": 0.95, "RPBE": 0.88}, "with zero-point energies": {"r²SCAN": 0.98, "r²SCAN+rVV10": 1.0, "PBEsol": 1.0, "RPBE": 0.93}}, "agreement": "r²SCAN, r²SCAN+rVV10, PBEsol and RPBE put the static binding energy from 0.88 to 0.95 eV, a spread of 8% of r²SCAN's value.", "log₁₀ of the vacancies per host atom that would trap half of the guests": {"100 °C": {"r²SCAN": -13.8, "r²SCAN+rVV10": -14.1, "PBEsol": -14.0, "RPBE": -13.1}, "400 °C": {"r²SCAN": -7.9, "r²SCAN+rVV10": -8.1, "PBEsol": -8.0, "RPBE": -7.5}, "800 °C": {"r²SCAN": -5.2, "r²SCAN+rVV10": -5.3, "PBEsol": -5.2, "RPBE": -4.9}}, "in r²SCAN": {"form": "The guest lies 1.19 Å from the nearest site, which is one of Al. Site with no atom of its own within 0.7 Å: Al (1.2 Å from the guest).", "guest's nearest atoms' distances, Å": {"Mo": [1.95, 1.95, 1.95]}, "guest's Bader charge, e": -0.39, "guest's Bader volume, Å³": 4.8, "quanta of the guest's vibrations, meV": [110, 116, 116], "relaxation volume, Å³": -4.6, "strain energy of the fixed cell, eV": 0.01, "atoms around the guest (x y z from it, Å)": "Mo 0.53 0.68 1.75; Mo -0.68 -1.75 0.53; Mo 1.75 -0.53 -0.68; Mo -0.70 -1.76 -1.93; Mo -1.93 0.70 1.76; Mo 1.76 1.93 -0.70; Al 1.79 -1.79 1.79; Mo -3.12 -0.54 -0.69; Mo 0.54 0.69 -3.12; Mo -0.69 3.12 0.54"}}, "at the Mo vacancy": {"lone vacancy's formation energy, eV": {"r²SCAN": 3.36, "r²SCAN+rVV10": 3.47, "PBEsol": 3.35, "RPBE": 3.05}, "solution energy, with the making of the vacancy, eV": {"from H₂ gas": {"static": {"r²SCAN": 2.98, "r²SCAN+rVV10": 3.05, "PBEsol": 2.81, "RPBE": 2.83}, "with zero-point energies": {"r²SCAN": 3.04, "r²SCAN+rVV10": 3.11, "PBEsol": 2.87, "RPBE": 2.89}}}, "binding energy, eV": {"static": {"r²SCAN": 0.86, "r²SCAN+rVV10": 0.87, "PBEsol": 0.84, "RPBE": 0.81}, "with zero-point energies": {"r²SCAN": 0.88, "r²SCAN+rVV10": 0.9, "PBEsol": 0.86, "RPBE": 0.84}}, "agreement": "r²SCAN, r²SCAN+rVV10, PBEsol and RPBE put the static binding energy from 0.81 to 0.87 eV, a spread of 7% of r²SCAN's value.", "log₁₀ of the vacancies per host atom that would trap half of the guests": {"100 °C": {"r²SCAN": -12.2, "r²SCAN+rVV10": -12.4, "PBEsol": -11.9, "RPBE": -11.6}, "400 °C": {"r²SCAN": -6.8, "r²SCAN+rVV10": -6.9, "PBEsol": -6.7, "RPBE": -6.5}, "800 °C": {"r²SCAN": -4.3, "r²SCAN+rVV10": -4.4, "PBEsol": -4.3, "RPBE": -4.1}}, "in r²SCAN": {"form": "The guest lies 1.43 Å from the nearest site, which is one of Mo. Site with no atom of its own within 0.7 Å: Mo (1.4 Å from the guest).", "guest's nearest atoms' distances, Å": {"Mo": [1.89, 1.89, 1.95], "Al": [2.41]}, "guest's Bader charge, e": -0.44, "guest's Bader volume, Å³": 5.0, "quanta of the guest's vibrations, meV": [113, 113, 165], "relaxation volume, Å³": -2.6, "strain energy of the fixed cell, eV": 0.0, "atoms around the guest (x y z from it, Å)": "Mo 0.42 1.26 1.35; Mo 0.42 -1.26 1.35; Mo 1.56 0.00 -1.17; Al -2.03 0.00 1.28; Al 0.34 -2.44 -1.16; Al 0.34 2.44 -1.16; Al 2.87 0.00 1.32; Mo -2.12 2.52 0.09; Mo -2.12 -2.52 0.09; Mo -3.24 0.00 -1.15"}}}, "run_times": ["a perfect crystal, relaxed in r²SCAN in VASP, 4 runs (1 to 8 atoms): 50 to 393 s each on 32 vCPUs (AMD EPYC, Intel Xeon).", "a perfect crystal, relaxed in PBEsol in VASP, 3 runs (1 to 8 atoms): 27 to 182 s each on 32 vCPUs (AMD EPYC).", "a perfect crystal, relaxed in RPBE in VASP, 3 runs (1 to 8 atoms): 27 to 259 s each on 32 vCPUs (AMD EPYC, Intel Xeon).", "a perfect crystal, relaxed in r²SCAN+rVV10 in VASP, 3 runs (1 to 8 atoms): 50 to 359 s each on 32 vCPUs (AMD EPYC, Intel Xeon).", "a reference gas, relaxed in r²SCAN in VASP, with its vibrations (2 atoms): 197 s on 16 vCPUs (AMD EPYC).", "a reference gas, relaxed in PBEsol in VASP, with its vibrations (2 atoms): 195 s on 16 vCPUs (AMD EPYC).", "a reference gas, relaxed in RPBE in VASP, with its vibrations (2 atoms): 90 s on 16 vCPUs (AMD EPYC).", "a reference gas, relaxed in r²SCAN+rVV10 in VASP, with its vibrations (2 atoms): 550 s on 16 vCPUs (AMD EPYC).", "single points in r²SCAN and r²SCAN+rVV10 in VASP, with Bader charges by critic2, and r²SCAN's levels on the fine mesh, 9 runs (127 to 129 atoms): 3,051 to 10,527 s each on 32 vCPUs (AMD EPYC, Intel Xeon).", "a PBEsol single point in VASP, on the coarse mesh, 9 runs (127 to 129 atoms): 1,253 to 2,138 s each on 16 vCPUs (AMD EPYC, Intel Xeon).", "a RPBE single point in VASP, on the coarse mesh, 9 runs (127 to 129 atoms): 1,335 to 2,135 s each on 16 vCPUs (AMD EPYC, Intel Xeon).", "a search for forms and paths with the learned potential PET-MAD-S 1.6, which only proposes structures (129 atoms): 2,683 s on 8 vCPUs (AMD EPYC).", "a search for forms and paths with the learned potential PET-OMat-S 1.0, which only proposes structures (129 atoms): 847 s on 8 vCPUs (AMD EPYC).", "the choice of the next runs, with any further paths from the learned potential PET-MAD-S 1.6, 4 runs: 1 to 4 s each on 4 vCPUs (AMD EPYC, Intel Xeon).", "a r²SCAN single point in VASP, to screen a proposed structure, 26 runs (127 to 129 atoms): 1,143 to 6,290 s each on 16 vCPUs (AMD EPYC, Intel Xeon).", "a r²SCAN relaxation in VASP, with the guest's force constants, 7 runs (128 to 129 atoms): 3,217 to 15,299 s each on 32 vCPUs (AMD EPYC, Intel Xeon).", "a r²SCAN search for a saddle in VASP, with the guest's force constants and a descent to its ends (129 atoms): 4,642 s on 32 vCPUs (Intel Xeon).", "PBEsol single points in VASP, with and without spin, 4 runs (128 to 129 atoms): 2,955 to 4,597 s each on 16 vCPUs (AMD EPYC, Intel Xeon).", "a search for single sites' forms with the learned potential PET-MAD-S 1.6, which only proposes structures, 2 runs (127 atoms): 250 to 539 s each on 4 vCPUs (AMD EPYC).", "a search for single sites' forms with the learned potential PET-OMat-S 1.0, which only proposes structures, 2 runs (127 atoms): 155 to 179 s each on 4 vCPUs (AMD EPYC).", "a r²SCAN relaxation in VASP, 2 runs (127 atoms): 3,130 to 4,053 s each on 32 vCPUs (AMD EPYC, Intel Xeon).", "a search for the guest's forms at a vacancy with the learned potential PET-MAD-S 1.6, which only proposes structures, 4 runs (128 atoms): 319 to 509 s each on 8 vCPUs (AMD EPYC, Intel Xeon).", "a search for the guest's forms at a vacancy with the learned potential PET-OMat-S 1.0, which only proposes structures, 2 runs (128 atoms): 120 to 209 s each on 8 vCPUs (AMD EPYC, Intel Xeon)."]}